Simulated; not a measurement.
{"formula": "Ru3Ga2Ge", "space_group": "Cmmm", "property": "plasma frequency and Fermi velocity", "method": {"name": "r²SCAN", "program": "The DFT code and BoltzTraP2 26.3.1", "known_error": "In our tests on 28 metals, its plasma frequencies missed the measured ones by 13% in the median and were mostly too high, most of all in the magnets Fe and FeSn, at 1.7 and 2.6 times the measured."}, "notes": ["BoltzTraP2 interpolated the bands from 1035 irreducible k-points. The sums over the Fermi surface are at 300 K, without spin–orbit coupling. The plasma frequency is Drude's, unscreened. All electrons are taken to have one mean free path λ, which isn't calculated. Correlations that make electrons heavier are left out."], "structure": {"cell": {"a": 4.242, "b": 12.729, "c": 2.999}, "sites": [["Ru", "2a", 0, 0, 0], ["Ru", "4i", 0, 0.3382, 0], ["Ga", "4j", 0, 0.1701, 0.5], ["Ge", "2c", 0.5, 0, 0.5]], "relaxed_in": "r²SCAN", "starting_structure": "a guess, made by putting other elements into another crystal's structure, and relaxing or resizing it with learned potentials"}, "values": {"plasma_frequency_eV": 6.3, "rms_fermi_velocity_1e5_m_per_s": 5.29, "resistivity_times_mean_free_path_1e-16_ohm_m2": 8.28, "lowest_plasma_frequency_eV": 5.54, "highest_plasma_frequency_eV": 6.67, "resistivity_times_mean_free_path_along_best_axis_1e-16_ohm_m2": 7.24, "resistivity_times_mean_free_path_along_worst_axis_1e-16_ohm_m2": 9.98}, "ground_state": {"method": "r²SCAN", "program": "dft", "energy_above_hull_meV_per_atom": 0, "magnetic_order": "none"}, "notes_on_the_results": {"notes": ["The plasma frequency is 6.67 eV along c, 6.62 along a and 5.54 along b, with a root mean square of 6.30. On their own k-mesh, these sums have 0.73 states per eV and atom at the Fermi level.", "The resistivity times λ is 7.24 × 10⁻¹⁶ Ω m² along c, 8.07 along a and 9.98 along b, with a harmonic mean of 8.28."]}, "run_times": {"this_property": ["r²SCAN single point with band energies, 4 runs (6 atoms, 486 k-points): from 17 s (bands at 156 k-points) to 25 s (bands at 399 k-points) on 4 vCPUs (AMD EPYC), summing to 85 s.", "r²SCAN single point with band energies (6 atoms, 486 k-points, bands at 1,035 k-points): 11 s on 16 vCPUs (AMD EPYC).", "BoltzTraP2, band interpolation and Boltzmann transport, 3 runs (6 atoms, 6 bands): from 12 s (156 irreducible k-points) to 17 s (1,035 irreducible k-points) on 4 vCPUs (Intel Xeon), summing to 44 s.", "Together these used 12 vCPU-minutes."]}}